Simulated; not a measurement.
{"material": "P2₁3 PtAl(100) on Pnma SrY₂O₄(001)", "family": "metals on semiconductors and insulators", "design": {"substrate": "SrY2O4", "film": "PtAl", "fit": 1}, "method": "One abrupt interface between two stoichiometric slabs in vacuum, at 0 K, with the film strained to the substrate. Indices are on the axes of each space group's standard setting. Each crystal was relaxed beforehand in r²SCAN+rVV10 in VASP. The learned potential PET-MAD ranked its faces and endings, and with D3 chose the arrangement, and but for magnetic metals and some other magnets set the film's thinning and inner displacements and each slab's far face, which DFT holds as they are. r²SCAN+rVV10 in our DFT code (PAW, 480 eV, dipole correction) relaxed up to 6 Å on each side of the interface, and the same atoms of each slab alone, for up to three pairs of endings. The values are those of the pair with the highest work of separation less the cost of its two cuts, which is the potential's less what the bare slabs gain in DFT. Band edges are those of the unstrained bulk crystals in HSE06, plus any spin–orbit shift from r²SCAN in VASP, lined up by the atoms' potentials in each slab's middle, and followed to the interface along any field there.", "check_against_measurements": {"summary": "The barriers were compared with published measurements on 249 pairs, whatever face was measured and with a pair's two barriers related by its measured gap, and were 0.45 eV off for electrons and 0.53 for holes (root mean square), with the largest misses on wide gaps. Their differences between two substrates under one metal beat predicting none, though for electrons only narrowly without the gaps of over 5 eV, but those between two metals on one substrate didn't: they were 0.44 eV off against 0.38, though 70% of those measured at 0.2 eV or more had the right sign. The works were compared with those of 62 pairs, mostly from liquid drops on ceramics or glass and then raised by 28% (the median by which the solid metals' calculated surface energies exceed their liquids' measured surface tensions), and were 0.76 J/m² too high on average, most of all on nitrides, SiC and diamond, and their differences were worse than predicting none (1.04 against 0.54 J/m²). The dipole is unchecked. Where two metals' barriers were calculated to differ by 0.65 eV or more, the measured difference was typically a third of that, so a ranking of metals is the calculation's, and may not hold in real contacts. The 25 electron barriers that were calculated at 0.6 eV or less, with 1.5 eV or more for holes, were 0.5 eV too low on average. About a fifth of the library was added after this comparison: most of its magnets, ordered alloys and semimetals, every crystal of over 24 atoms, and those with Pr, Nd or a noble gas. Eleven electron barriers with those metals, seven of them Cr's, were then 0.77 eV off, or 0.43 without Cr on BN, which was 2.2 eV too low. Three more were stopped unfinished.", "properties": {"electron barrier": {"bar": "missed, with an error in a change of substrate of 0.63 eV, against a bar of 0.40 and 1.31 for predicting no change", "least_change_taken_as_resolved": "0.65 eV"}, "hole barrier": {"bar": "missed, with an error in a change of substrate of 0.80 eV, against a bar of 0.40 and 1.71 for predicting no change", "least_change_taken_as_resolved": "0.8 eV"}}, "failed": {"a barrier's change between two metals on one substrate": "an error of 0.44 eV, against a bar of 0.40 and 0.38 for predicting no change", "work of separation": "an error in a change of 1.04 J/m², against a bar of 0.45 and 0.54 for predicting no change"}}, "known_limit": "Against measurements of liquid metals on crystals with a gap, this method's works of separation did worse than predicting no change. They are those of ideal, clean faces, and can be many times the measured ones, above all on diamond, SiC and nitrides.", "warnings": ["Only those faces of SrY₂O₄ that have small cells were tried, so it may have one of lower energy.", "Nothing tests how far the two crystals would react in time, or whether this interface could be grown. Other faces, endings or oxygen contents can give very different values."], "substrate": {"formula": "SrY2O4", "space_group": "Pnma", "lattice_lengths_A": [10.03, 3.404, 11.889], "face": "(001)", "cells_in_the_ending": 1, "outer_planes_before_relaxing": "O, O at 0.5 Å, Sr at 0.8 Å, Y₂ at 1.3 Å", "on_the_relaxed_bare_face": "each element's outermost atom lies at a depth of 0.0 Å for O, 0.8 Å for Sr and 0.9 Å for Y", "hse06_gap_eV": 5.3, "r2scan_rvv10_gap_without_spin_orbit_coupling_eV": 4.25, "spin_orbit_coupling_included": true, "bare_ionisation_energy_eV": 6.37, "bare_electron_affinity_eV": 1.06}, "film": {"formula": "PtAl", "space_group": "P2_13", "lattice_lengths_A": [4.869, 4.869, 4.869], "face": "(100)", "cells_in_the_ending": 1, "outer_planes_before_relaxing": "PtAl, PtAl at 0.9 Å, PtAl at 2.4 Å", "on_the_relaxed_bare_face": "each element's outermost atom lies at a depth of 0.0 Å for Al and 0.0 Å for Pt", "note": "The lattice lengths are the unstrained crystal's, and the bare levels the strained film's.", "bare_work_function_eV": 4.53}, "fit": "3 cells of PtAl(100) on 2 of SrY₂O₄(001), with [011] along [010], in 68.3 Å² and 172 atoms; the film is strained by −1.1% and −2.9% in the plane and +2.1% along its normal", "values": {"electron_barrier_eV": 1.82, "hole_barrier_eV": 3.48, "work_of_separation_J_per_m2": 1.58, "shortest_distance_across_A": 1.81, "interface_dipole_eV": 1.64}, "standard_errors": {}, "definitions": {"electron_barrier_eV": "The substrate's conduction edge less the Fermi level.", "hole_barrier_eV": "The Fermi level less the substrate's valence edge.", "work_of_separation_J_per_m2": "The energy to part the interface into two relaxed slabs, with the film still strained.", "shortest_distance_across_A": "The shortest distance between an atom of the substrate and one of the film.", "interface_dipole_eV": "How far joining raises the film's levels against the substrate's, from where a common vacuum level puts them."}, "search": ["the learned potential PET-MAD, with D3's dispersion, relaxed 32 placings, and has a work of separation of 1.74 J/m² for this one", "SrY₂O₄ ends, before relaxing and in one cell of its face, in O, O at 0.5 Å, Sr at 0.8 Å, Y₂ at 1.3 Å", "PtAl ends, before relaxing and in one cell of its face, in PtAl, PtAl at 0.9 Å, PtAl at 2.4 Å", "PtAl is chiral, and the search may have laid it in either hand"], "other_endings": [], "bonding": "shortest distance across 1.81 Å (Al–O, the film's atom first); contacts within 1.17 times their covalent radii and 0.7 Å of both atoms' shortest: Al–O 4.4 per nm² at 1.81–1.89 Å, Pt–Y 5.9 per nm² at 3.22–3.80 Å, Al–Sr 2.9 per nm² at 3.23–3.48 Å, Pt–Sr 5.9 per nm² at 3.26–3.62 Å", "structure": {"cell_A": [[-6.808, 0.0, 0.0], [-3.404, -10.03, 0.0], [0.0, 0.0, 50.4]], "symbols": "O O Sr Y Y O O O O Y Y Sr O O O O Sr Y Y O O O O Y Y Sr O O O O Sr Y Y O O O O Y Y Sr O O O O Sr Y Y O O O O Y Y Sr O O O O Sr Y Y O O O O Y Y Sr O O O O Sr Y Y O O O O Y Y Sr O O O O Sr Y Y O O O O Y Y Sr O O O O Sr Y Y O O O O Y Y Sr O O Pt Al Al Pt Pt Al Al Pt Pt Al Al Pt Pt Al Al Pt Pt Al Al Pt Pt Al Al Pt Pt Al Al Pt Pt Al Al Pt Pt Al Al Pt Pt Al Al Pt Pt Al Al Pt Pt Al Al Pt Pt Al Al Pt Pt Al Al Pt Pt Al Al Pt", "substrate_atoms": 112, "positions_from_the_learned_potential_A": [[-2.55, -0.32, 7.63], [-4.25, -7.22, 8.22], [-5.96, -2.51, 8.39], [-5.96, -6.04, 8.77], [-4.25, -9.41, 8.56], [-4.26, -4.36, 8.87], [-4.26, -1.49, 9.89], [-5.96, -8.84, 10.25], [-5.96, -5.77, 10.92], [-5.96, -0.79, 11.32], [-4.26, -4.23, 11.31], [-4.26, -7.63, 11.71], [-5.96, -2.95, 12.12], [-4.25, -0.15, 12.56], [-4.25, -5.16, 13.36], [-5.96, -7.91, 13.84], [-4.25, -2.53, 14.15], [-4.25, -9.25, 14.6], [-5.96, -5.79, 14.61], [-5.96, -0.75, 15.01], [-5.96, -3.75, 15.7], [-4.25, -6.28, 16.16], [-4.25, -9.28, 16.85], [-4.25, -4.24, 17.24], [-5.96, -0.78, 17.26], [-5.96, -7.5, 17.71], [-4.25, -2.12, 18.02], [-5.96, -4.87, 18.5], [-5.96, -9.88, 19.3], [-4.25, -7.14, 19.79], [-5.96, -2.48, 20.09], [-5.96, -5.79, 20.54], [-4.25, -9.26, 20.56], [-4.25, -4.26, 20.95], [-4.25, -1.27, 21.64], [-5.96, -8.76, 22.11], [-5.96, -5.77, 22.8], [-5.96, -0.77, 23.19], [-4.25, -4.24, 23.2], [-4.25, -7.55, 23.66], [-5.96, -2.89, 23.96], [-4.25, -0.15, 24.45], [-4.29, -5.23, 25.18], [-5.92, -7.95, 25.72], [-4.26, -2.54, 26.04], [-4.2, -9.25, 26.5], [-5.99, -5.82, 26.43], [-5.89, -0.73, 26.96], [-5.94, -3.82, 27.51], [-4.3, -6.33, 28.02], [-4.15, -9.25, 28.87], [-4.43, -4.32, 29.13], [-5.84, -0.77, 29.21], [-5.95, -7.5, 29.51], [-4.06, -2.17, 29.84], [-6.29, -5.19, 30.15], [-5.96, -0.32, 7.63], [-7.66, -7.22, 8.22], [-2.55, -2.51, 8.39], [-2.55, -6.04, 8.77], [-7.66, -9.41, 8.56], [-7.66, -4.36, 8.87], [-0.85, -1.49, 9.89], [-9.36, -8.84, 10.25], [-2.55, -5.77, 10.92], [-2.55, -0.79, 11.32], [-7.66, -4.23, 11.31], [-7.66, -7.63, 11.71], [-2.55, -2.95, 12.12], [-0.85, -0.15, 12.56], [-7.66, -5.16, 13.36], [-9.36, -7.91, 13.84], [-7.66, -2.53, 14.15], [-7.66, -9.25, 14.6], [-2.55, -5.79, 14.61], [-2.55, -0.75, 15.01], [-2.55, -3.75, 15.7], [-7.66, -6.28, 16.16], [-7.66, -9.28, 16.85], [-7.66, -4.24, 17.24], [-2.55, -0.78, 17.26], [-2.55, -7.5, 17.71], [-0.85, -2.12, 18.02], [-2.55, -4.87, 18.5], [-9.36, -9.88, 19.3], [-7.66, -7.14, 19.79], [-2.55, -2.48, 20.09], [-2.55, -5.79, 20.54], [-7.66, -9.26, 20.56], [-7.66, -4.26, 20.95], [-0.85, -1.27, 21.64], [-9.36, -8.76, 22.11], [-2.55, -5.77, 22.8], [-2.55, -0.77, 23.19], [-7.66, -4.24, 23.2], [-7.66, -7.55, 23.66], [-2.55, -2.89, 23.96], [-0.85, -0.15, 24.45], [-7.69, -5.16, 25.22], [-9.35, -7.95, 25.71], [-7.65, -2.5, 26.07], [-7.62, -9.25, 26.49], [-2.6, -5.81, 26.42], [-2.5, -0.74, 26.95], [-2.71, -3.82, 27.51], [-7.72, -6.34, 27.91], [-7.56, -9.29, 28.78], [-7.8, -4.2, 28.94], [-2.4, -0.77, 29.17], [-9.29, -7.39, 29.52], [-0.73, -2.09, 29.2], [-2.63, -5.01, 30.19], [-5.18, -3.74, 42.73], [-6.23, -1.45, 42.77], [-3.52, -2.08, 41.97], [-1.16, -3.1, 41.87], [-3.46, -4.16, 40.28], [-5.84, -3.15, 40.36], [-5.15, -5.84, 39.4], [-4.11, -1.48, 39.39], [-5.18, -3.77, 37.86], [-6.23, -1.45, 37.86], [-3.49, -2.11, 36.93], [-1.11, -3.12, 36.9], [-3.43, -4.16, 35.44], [-5.83, -3.18, 35.38], [-5.16, -5.82, 34.51], [-4.16, -1.46, 34.49], [-4.98, -3.78, 32.94], [-6.21, -1.44, 32.9], [-3.68, -2.08, 31.67], [-1.13, -3.0, 32.08], [-1.78, -0.4, 42.73], [-6.23, -8.14, 42.77], [-3.52, -8.76, 41.97], [-7.97, -9.79, 41.87], [-6.86, -0.81, 40.28], [-5.84, -9.84, 40.36], [-1.74, -2.5, 39.4], [-4.11, -8.17, 39.39], [-1.78, -0.43, 37.86], [-6.23, -8.14, 37.86], [-3.48, -8.81, 36.95], [-7.93, -9.82, 36.92], [-6.9, -0.85, 35.36], [-5.84, -9.87, 35.38], [-1.84, -2.5, 34.39], [-4.12, -8.2, 34.55], [-1.98, -0.44, 32.74], [-6.27, -8.11, 32.92], [-3.57, -8.9, 32.16], [-8.06, -9.73, 31.98], [-8.58, -7.08, 42.73], [-2.82, -4.8, 42.77], [-6.93, -5.42, 41.97], [-4.57, -6.44, 41.87], [-6.86, -7.5, 40.28], [-2.43, -6.5, 40.36], [-8.55, -9.18, 39.4], [-7.52, -4.83, 39.39], [-8.58, -7.12, 37.86], [-2.83, -4.8, 37.86], [-6.9, -5.44, 36.9], [-4.52, -6.47, 36.94], [-6.87, -7.52, 35.41], [-2.41, -6.48, 35.35], [-8.57, -9.15, 34.45], [-7.53, -4.81, 34.4], [-8.5, -6.99, 32.84], [-2.74, -4.82, 31.97], [-6.64, -5.32, 31.9], [-4.45, -6.6, 32.22]], "relaxed_positions_A": [[-2.55, -0.32, 7.63], [-4.25, -7.22, 8.22], [-5.96, -2.51, 8.39], [-5.96, -6.04, 8.77], [-4.25, -9.41, 8.56], [-4.26, -4.36, 8.87], [-4.26, -1.49, 9.89], [-5.96, -8.84, 10.25], [-5.96, -5.77, 10.92], [-5.96, -0.79, 11.32], [-4.26, -4.23, 11.31], [-4.26, -7.63, 11.71], [-5.96, -2.95, 12.12], [-4.25, -0.15, 12.56], [-4.25, -5.16, 13.36], [-5.96, -7.91, 13.84], [-4.25, -2.53, 14.15], [-4.25, -9.25, 14.6], [-5.96, -5.79, 14.61], [-5.96, -0.75, 15.01], [-5.96, -3.75, 15.7], [-4.25, -6.28, 16.16], [-4.25, -9.28, 16.85], [-4.25, -4.24, 17.24], [-5.96, -0.78, 17.26], [-5.96, -7.5, 17.71], [-4.25, -2.12, 18.02], [-5.96, -4.87, 18.5], [-5.96, -9.88, 19.3], [-4.25, -7.14, 19.79], [-5.96, -2.48, 20.09], [-5.96, -5.79, 20.54], [-4.25, -9.26, 20.56], [-4.25, -4.26, 20.95], [-4.25, -1.27, 21.64], [-5.96, -8.76, 22.11], [-5.96, -5.77, 22.8], [-5.96, -0.77, 23.19], [-4.25, -4.24, 23.2], [-4.25, -7.55, 23.66], [-5.96, -2.89, 23.96], [-4.25, -0.15, 24.45], [-4.29, -5.23, 25.18], [-5.92, -7.95, 25.72], [-4.26, -2.54, 26.02], [-4.2, -9.25, 26.5], [-5.99, -5.82, 26.43], [-5.88, -0.72, 26.96], [-5.94, -3.83, 27.5], [-4.3, -6.33, 28.0], [-4.16, -9.26, 28.87], [-4.42, -4.3, 29.1], [-5.85, -0.77, 29.22], [-5.94, -7.51, 29.5], [-4.07, -2.15, 29.86], [-6.26, -5.2, 30.15], [-5.96, -0.32, 7.63], [-7.66, -7.22, 8.22], [-2.55, -2.51, 8.39], [-2.55, -6.04, 8.77], [-7.66, -9.41, 8.56], [-7.66, -4.36, 8.87], [-0.85, -1.49, 9.89], [-9.36, -8.84, 10.25], [-2.55, -5.77, 10.92], [-2.55, -0.79, 11.32], [-7.66, -4.23, 11.31], [-7.66, -7.63, 11.71], [-2.55, -2.95, 12.12], [-0.85, -0.15, 12.56], [-7.66, -5.16, 13.36], [-9.36, -7.91, 13.84], [-7.66, -2.53, 14.15], [-7.66, -9.25, 14.6], [-2.55, -5.79, 14.61], [-2.55, -0.75, 15.01], [-2.55, -3.75, 15.7], [-7.66, -6.28, 16.16], [-7.66, -9.28, 16.85], [-7.66, -4.24, 17.24], [-2.55, -0.78, 17.26], [-2.55, -7.5, 17.71], [-0.85, -2.12, 18.02], [-2.55, -4.87, 18.5], [-9.36, -9.88, 19.3], [-7.66, -7.14, 19.79], [-2.55, -2.48, 20.09], [-2.55, -5.79, 20.54], [-7.66, -9.26, 20.56], [-7.66, -4.26, 20.95], [-0.85, -1.27, 21.64], [-9.36, -8.76, 22.11], [-2.55, -5.77, 22.8], [-2.55, -0.77, 23.19], [-7.66, -4.24, 23.2], [-7.66, -7.55, 23.66], [-2.55, -2.89, 23.96], [-0.85, -0.15, 24.45], [-7.69, -5.18, 25.21], [-9.35, -7.95, 25.7], [-7.65, -2.5, 26.1], [-7.62, -9.25, 26.5], [-2.6, -5.81, 26.43], [-2.51, -0.73, 26.94], [-2.7, -3.81, 27.51], [-7.71, -6.33, 27.91], [-7.56, -9.28, 28.78], [-7.8, -4.22, 28.96], [-2.41, -0.79, 29.14], [-9.29, -7.4, 29.52], [-0.73, -2.09, 29.12], [-2.65, -5.03, 30.18], [-5.2, -3.73, 42.74], [-6.25, -1.44, 42.78], [-3.55, -2.07, 41.98], [-1.19, -3.09, 41.88], [-3.48, -4.15, 40.29], [-5.86, -3.14, 40.37], [-5.17, -5.83, 39.41], [-4.14, -1.47, 39.4], [-5.2, -3.77, 37.87], [-6.26, -1.44, 37.88], [-3.51, -2.09, 36.94], [-1.14, -3.11, 36.93], [-3.44, -4.16, 35.46], [-5.83, -3.17, 35.39], [-5.18, -5.81, 34.53], [-4.17, -1.48, 34.5], [-4.97, -3.8, 32.98], [-6.22, -1.45, 32.89], [-3.67, -2.09, 31.71], [-1.12, -3.0, 32.07], [-1.8, -0.39, 42.74], [-6.25, -8.13, 42.78], [-3.55, -8.76, 41.98], [-8.0, -9.78, 41.88], [-6.89, -0.81, 40.29], [-5.86, -9.83, 40.37], [-1.77, -2.49, 39.41], [-4.14, -8.16, 39.4], [-1.8, -0.42, 37.87], [-6.26, -8.13, 37.88], [-3.5, -8.8, 36.96], [-7.95, -9.81, 36.94], [-6.92, -0.85, 35.36], [-5.85, -9.88, 35.37], [-1.84, -2.52, 34.4], [-4.13, -8.2, 34.57], [-1.96, -0.44, 32.77], [-6.29, -8.12, 32.91], [-3.54, -8.9, 32.19], [-8.06, -9.73, 32.01], [-8.61, -7.08, 42.74], [-2.85, -4.79, 42.78], [-6.95, -5.41, 41.98], [-4.59, -6.44, 41.88], [-6.89, -7.49, 40.29], [-2.46, -6.49, 40.37], [-8.58, -9.18, 39.41], [-7.54, -4.82, 39.4], [-8.61, -7.11, 37.87], [-2.85, -4.79, 37.88], [-6.93, -5.42, 36.92], [-4.55, -6.46, 36.96], [-6.87, -7.51, 35.4], [-2.42, -6.47, 35.35], [-8.58, -9.16, 34.48], [-7.55, -4.8, 34.44], [-8.5, -6.99, 32.87], [-2.74, -4.83, 31.97], [-6.63, -5.3, 31.91], [-4.44, -6.6, 32.24]], "largest_force_eV_per_A": 0.01}, "run_times": ["structure search with the learned potential PET-MAD and D3 (172 atoms): 204 s on 16 vCPUs (AMD EPYC).", "r²SCAN+rVV10 potentials and edges of a bulk crystal in our DFT code (28 atoms): 9 s on 16 vCPUs (AMD EPYC).", "HSE06 band edges of a bulk crystal in our DFT code (28 atoms): 7 s on 60 vCPUs (AMD EPYC).", "r²SCAN+rVV10 relaxation of a slab in our DFT code, 3 runs (60 to 172 atoms): 76 to 1,604 s each on 16 vCPUs (Intel Xeon).", "r²SCAN+rVV10 single point of a slab in our DFT code (172 atoms): 323 s on 60 vCPUs (AMD EPYC).", "r²SCAN+rVV10 single point of a slab in our DFT code, 2 runs (60 to 112 atoms): 112 to 230 s each on 16 vCPUs (Intel Xeon)."]}